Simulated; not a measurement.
{"formula": "Cs10PdP4S16", "space_group": "P4_2/mmc", "property": "a calculation that gave no result", "of": {"calculation": "a search for hops corrected by DFT", "settings": {"ion": "Cs", "by": "interstitial", "directions": 1}}, "method": {"name": "a search for hops corrected by DFT, for the crystal as relaxed in r²SCAN+rVV10", "program": "UPET 0.3.1, and the DFT code"}, "notes": ["The remaining notes are on the crystal's structure and ground state.", "The gap in r²SCAN+rVV10 is typically 20 to 30% too narrow, by our tests."], "structure": {"cell": {"a": 13.364, "c": 11.067}, "sites": [["Cs", "4i", 0, 0.5, 0.2967], ["Cs", "4j", 0.1631, 0, 0], ["Cs", "4m", 0.347, 0.5, 0], ["Cs", "8n", 0.256, 0.256, 0.25], ["Pd", "2c", 0, 0.5, 0], ["P", "4k", 0.2394, 0.5, 0.5], ["P", "4l", 0.2632, 0, 0.5], ["S", "8o", 0, 0.1797, 0.151], ["S", "8p", 0.5, 0.3255, 0.1528], ["S", "8q", 0.116, 0.3688, 0], ["S", "8q", 0.3737, 0.1512, 0]], "relaxed_in": "r²SCAN+rVV10", "starting_structure": "a guess, made by putting other elements into another crystal's structure, and relaxing or resizing it with learned potentials"}, "ground_state": {"method": "r²SCAN+rVV10", "program": "dft", "energy_above_hull_meV_per_atom": 0, "magnetic_order": "none"}, "notes_on_the_results": {"notes": ["No barrier is given for interstitial Cs, since one candidate hop's saddle wasn't reached or wasn't sought, and the learned potential's rough energy halfway along it, 0.11 eV in this supercell, leaves open that this hop gives a lower path, once 0.05 eV is allowed for that energy's error. The search ran in the learned potential PET-MAD, in a supercell of 124 atoms that repeats every 17.4 Å, with the crystal's lattice held. The interstitial is made by adding Cs⁺, against a uniform background charge. As the potential relaxes it, without DFT, the interstitial can rest in several forms. Form A is at (0.00, 0.00, 0.17), with 6 S at 3.24 to 3.58 Å, 2 P at 4.05 Å and 2 Cs at 3.73 Å (1 atom of S has moved 1.0 Å). Form B, which is 0.06 eV higher, is at (0.28, 0.00, 0.20), with 5 S at 3.15 to 3.61 Å, 1 P at 3.64 Å and 4 Cs at 3.59 to 3.78 Å (1 atom of S has moved 1.1 Å). Form C, which is 0.06 eV higher, is at (0.50, 0.50, 0.16), with 6 S at 3.18 to 3.59 Å, 2 P at 4.05 Å and 2 Cs at 3.63 Å (2 atoms of S have moved up to 1.1 Å). Form D, which is 0.10 eV higher, is at (0.22, 0.50, 0.19), with 3 S at 3.09 to 3.32 Å, 2 more S at 3.63 Å, 1 P at 3.56 Å, 1 Pd at 3.74 Å and 4 Cs at 3.56 to 3.71 Å. Form E, which is 0.06 eV higher, is a pair of Cs atoms 3.42 Å apart that share one Cs1 site. Form G, which is 0.49 eV higher, is a pair of Cs atoms 3.41 Å apart that share one Cs2 site. Form F is 0.41 eV higher. In r²SCAN+rVV10, with the potential's correction for the cell's size, form E is the lowest, and form B is 0.01 eV higher, form A is 0.03 eV higher, form C is 0.05 eV higher and form D is 0.06 eV higher. Energies are counted from the interstitial's lowest form, and the potential's values, with the same correction for the cell's size, are in brackets. Those values, all of the potential's other figures below and the lengths of the hops come from structures that the potential relaxed and DFT didn't. The potential's figures are counted from its own lowest form, which it puts 0.06 eV below the one that is lowest in r²SCAN+rVV10. The interstitial's hops calculated in r²SCAN+rVV10 are one from form B to form D, of 4.34 Å along ⟨221⟩, with its saddle at 0.17 eV (0.21); one from form B to form A, in which 2 atoms move together, by 2.85 and 2.73 Å, at 0.20 eV (0.23). For the form that is 0.01 eV higher, the form that is 0.05 eV higher, the form that is 0.06 eV higher, the lowest interstitial and the saddle at 0.17 eV, DFT's energy is that of a structure which the potential relaxed and DFT didn't. The potential's own energies, on structures that it relaxed and DFT didn't, give 0.23 eV. Taken as they stand, DFT's give a path along a, or along a like direction in a separate row at 0.20 eV, which includes +0.03 eV for the cell's size, from structures that the potential relaxed and DFT didn't. That figure is at best an upper limit, and doesn't count as a value. DFT starts each form from the potential's structure, and can relax it into another, so two forms with one energy in DFT may have become the same. In the supercell the potential has 0.25 eV for the saddle that limits its own easiest path, and on the same structures, with no atom moved, a second potential, PET-OMat, has 0.20 eV."]}, "run_times": {"this_calculation": ["The learned potential PET-MAD, relaxations and nudged elastic bands for an interstitial's hops, then single points of the smaller cell in PET-OMat (125 atoms, at least 14 paths, minima and saddles relaxed again with 249 atoms): 88 min on 16 vCPUs (AMD EPYC).", "The learned potential PET-MAD, finite-difference Hessian to precondition DFT's steps, 7 runs (125 atoms): 95 s to 2.0 min each on 4 vCPUs (Intel Xeon), summing to 13 min.", "r²SCAN+rVV10 single point, 9 runs (125 atoms, 1 k-point, charged cell): 33 to 79 s each on 16 vCPUs (Intel Xeon), summing to 8.0 min.", "Together these used 27 vCPU-hours."]}}